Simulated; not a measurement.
{"formula": "Ca2LaBiO6", "space_group": "P2_1/c", "property": "orbital make-up of the electronic states", "method": {"name": "r²SCAN, with Löwdin's projections of the states", "program": "our DFT code", "known_error": "In our tests on 61 crystals, our DFT code and VASP agreed within 0.05 eV on a centre and 1 point on a share nine times in ten, but another choice of orbitals often changes a share by 10 to 60% of itself, and typically moves a centre by 0.1 eV, or by 0.3 for an early metal's d and 0.7 for a metal's p."}, "notes": ["Our DFT code projects the states on free atoms' orbitals, made orthogonal by Löwdin's method, and our own script averages over energy, so counts and shares are approximate.", "A shell's centre is the mean energy of the middle 80% of its filled states, over all its element's atoms, and its marks are the means around their 10% and 90% points. Its count includes its share of the bonds, so a formally empty shell has one too.", "What a shell has below the lowest energy that is counted, as in the 2s bands of N, O and F, is left out, so its count can be short.", "Energies are from the valence-band top, and states are counted down to −12 eV, or −17 for Bi 6s. A shell may have gaps between its marks, so its centre is a mean and needn't be a level. Weight in a distant band can pull a mark far out, and the centre too.", "The shares of the highest filled and the lowest empty state are means over any states that are degenerate with them. Those within 0.3 eV can differ, since a flatter band nearby can outweigh that state.", "The rest of the states lies in shells that aren't named, such as most elements' outer s, or in no orbital, as between the atoms. Most metals' empty p shells aren't projected on, so their neighbours' counts and shares take in part of that weight.", "The empty d shell of Ca is projected on for the shares, and not for the counts.", "The d shells of Ca and La are wide enough to take in part of the neighbours' states, so their weight in the filled states can be too high.", "The f shell of La is empty in the free atom, so its count is mixed in from other states, and its weight in the filled states depends much on the projection.", "These states are calculated without spin–orbit coupling, which would split Bi 6p.", "The remaining notes are on the crystal's structure and ground state.", "The gap in r²SCAN is typically 20 to 30% too narrow, by our tests."], "values": {"filled_shells": {"La 5d": {"electrons_per_atom": 1.2, "centre_eV": -2.14, "lower_mark_eV": -3.8, "upper_mark_eV": -0.9}, "La 4f": {"electrons_per_atom": 0.3, "centre_eV": -1.08, "lower_mark_eV": -3.0, "upper_mark_eV": -0.3}, "Bi 6s": {"electrons_per_atom": 1.0, "centre_eV": -8.05, "lower_mark_eV": -9.6, "upper_mark_eV": -7.9}, "Bi 6p": {"electrons_per_atom": 1.1, "centre_eV": -3.5, "lower_mark_eV": -3.9, "upper_mark_eV": -2.8}, "O 2p": {"electrons_per_atom": 5.0, "centre_eV": -1.45, "lower_mark_eV": -3.5, "upper_mark_eV": -0.4}}, "shares_within_0.3_eV_of_the_valence_band_top_percent": {"O 2p": 93, "Ca 3d": 2, "La 4f": 1, "La 5d": 1, "the rest": 3}, "shares_within_0.3_eV_of_the_conduction_band_bottom_percent": {"O 2p": 44, "Bi 6s": 31, "La 5d": 13, "Ca 3d": 4, "La 4f": 1, "the rest": 6}, "shares_of_the_highest_filled_state_percent": {"O 2p": 94, "La 4f": 2, "Ca 3d": 1, "the rest": 3}, "shares_of_the_lowest_empty_state_percent": {"O 2p": 40, "Bi 6s": 32, "La 5d": 16, "Ca 3d": 6, "the rest": 6}}, "structure": {"cell": {"a": 5.772, "b": 6.085, "c": 10.249, "beta": 124.9}, "sites": [["Ca", "4e", 0.2434, 0.0477, 0.7332], ["La", "2a", 0, 0, 0], ["Bi", "2d", 0.5, 0, 0.5], ["O", "4e", 0.1407, 0.0856, 0.2713], ["O", "4e", 0.2406, 0.6715, 0.0457], ["O", "4e", 0.4194, 0.2157, 0.09]], "relaxed_in": "r²SCAN", "starting_structure": "a guess, made by putting other elements into a known structure and scaling its cell"}, "ground_state": {"method": "r²SCAN", "program": "our DFT code", "energy_above_hull_meV_per_atom": 53, "magnetic_order": "none"}, "notes_on_the_results": {"notes": ["The remaining notes are on the crystal's structure and ground state.", "The crystal lies 53 meV per atom above another structure of this formula, one from our own calculations in space group P2_1."]}, "run_times": {"this_property": ["Our DFT code, r²SCAN single point with density of states, 2 runs (20 atoms, 60 k-points, 630-point k-mesh for the density of states): 38 to 42 s each on 16 vCPUs (AMD EPYC).", "Of these, the runs added for the analysis of the shells (methods run: r²SCAN) used 10 vCPU-minutes.", "Of these, the runs added for the analysis of the band edges (methods run: r²SCAN) used 11 vCPU-minutes.", "A calculation may also rest on runs that weren't added for it."]}}